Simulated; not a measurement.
{"material": "P4/mmm MnPt(101) on P6₃/m Ca₅P₃O₁₂F(0001)", "family": "metals on semiconductors and insulators", "design": {"substrate": "Ca5P3O12F", "film": "MnPt", "fit": 1}, "method": "One abrupt interface between two stoichiometric slabs in vacuum, at 0 K, with the film strained to the substrate. Indices are on the axes of each space group's standard setting. Each crystal was relaxed beforehand in r²SCAN+rVV10 in VASP. The learned potential PET-MAD ranked its faces and endings, and with D3 chose the arrangement, and but for magnetic metals and some other magnets set the film's thinning and inner displacements and each slab's far face, which DFT holds as they are. r²SCAN+rVV10 in our DFT code (PAW, 480 eV, dipole correction) relaxed up to 6 Å on each side of the interface, and the same atoms of each slab alone, for up to three pairs of endings. The values are those of the pair with the highest work of separation less the cost of its two cuts, which is the potential's less what the bare slabs gain in DFT. Band edges are those of the unstrained bulk crystals in HSE06, plus any spin–orbit shift from r²SCAN in VASP, lined up by the atoms' potentials in each slab's middle, and followed to the interface along any field there.", "check_against_measurements": {"summary": "The barriers were compared with published measurements on 249 pairs, whatever face was measured and with a pair's two barriers related by its measured gap, and were 0.45 eV off for electrons and 0.53 for holes (root mean square), with the largest misses on wide gaps. Their differences between two substrates under one metal beat predicting none, though for electrons only narrowly without the gaps of over 5 eV, but those between two metals on one substrate didn't: they were 0.44 eV off against 0.38, though 70% of those measured at 0.2 eV or more had the right sign. The works were compared with those of 62 pairs, mostly from liquid drops on ceramics or glass and then raised by 28% (the median by which the solid metals' calculated surface energies exceed their liquids' measured surface tensions), and were 0.76 J/m² too high on average, most of all on nitrides, SiC and diamond, and their differences were worse than predicting none (1.04 against 0.54 J/m²). The dipole is unchecked. Where two metals' barriers were calculated to differ by 0.65 eV or more, the measured difference was typically a third of that, so a ranking of metals is the calculation's, and may not hold in real contacts. The 25 electron barriers that were calculated at 0.6 eV or less, with 1.5 eV or more for holes, were 0.5 eV too low on average. About a fifth of the library was added after this comparison: most of its magnets, ordered alloys and semimetals, every crystal of over 24 atoms, and those with Pr, Nd or a noble gas. Eleven electron barriers with those metals, seven of them Cr's, were then 0.77 eV off, or 0.43 without Cr on BN, which was 2.2 eV too low. Three more were stopped unfinished.", "properties": {"electron barrier": {"bar": "missed, with an error in a change of substrate of 0.63 eV, against a bar of 0.40 and 1.31 for predicting no change", "least_change_taken_as_resolved": "0.65 eV"}, "hole barrier": {"bar": "missed, with an error in a change of substrate of 0.80 eV, against a bar of 0.40 and 1.71 for predicting no change", "least_change_taken_as_resolved": "0.8 eV"}}, "failed": {"a barrier's change between two metals on one substrate": "an error of 0.44 eV, against a bar of 0.40 and 0.38 for predicting no change", "work of separation": "an error in a change of 1.04 J/m², against a bar of 0.45 and 0.54 for predicting no change"}}, "known_limit": "Against measurements of liquid metals on crystals with a gap, this method's works of separation did worse than predicting no change. They are those of ideal, clean faces, and can be many times the measured ones, above all on diamond, SiC and nitrides.", "warnings": ["r²SCAN often makes a magnetic metal's moments too large, as it may MnPt's.", "Only those faces of Ca₅P₃O₁₂F that have small cells were tried, so it may have one of lower energy.", "Nothing tests how far the two crystals would react in time, or whether this interface could be grown. Other faces, endings or oxygen contents can give very different values."], "caution": "Some of these results are doubtful; see the notes after them.", "substrate": {"formula": "Ca5P3O12F", "space_group": "P6_3/m", "lattice_lengths_A": [9.32, 9.32, 6.859], "face": "(0001)", "cells_in_the_ending": 1, "outer_planes_before_relaxing": "Ca, O₃ at 0.5 Å, Ca₃P₃O₆F at 1.7 Å, O₃ at 3.0 Å (the cut goes through a plane of Ca₂, and leaves it partly filled, with Ca)", "on_the_relaxed_bare_face": "each element's outermost atom lies at a depth of 0.0 Å for Ca, 0.2 Å for O, 1.3 Å for F and 1.4 Å for P", "hse06_gap_eV": 7.54, "r2scan_rvv10_gap_without_spin_orbit_coupling_eV": 6.38, "spin_orbit_coupling_included": false, "bare_ionisation_energy_eV": 7.17, "bare_electron_affinity_eV": -0.38}, "film": {"formula": "MnPt", "space_group": "P4/mmm", "lattice_lengths_A": [2.826, 2.826, 3.649], "face": "(101)", "cells_in_the_ending": 1, "outer_planes_before_relaxing": "Mn₂Pt₂, Mn₂Pt₂ at 2.2 Å", "on_the_relaxed_bare_face": "each element's outermost atom lies at a depth of 0.0 Å for Mn and 0.1 Å for Pt", "note": "The lattice lengths are the unstrained crystal's, and the bare levels the strained film's.", "bare_work_function_eV": 5.1}, "fit": "3 cells of MnPt(101) on 1 of Ca₅P₃O₁₂F(0001), with [1-3-1] along [11-20], in 75.2 Å² and 198 atoms; the film is strained by +1.0% and −4.8% in the plane and +2.1% along its normal", "values": {"electron_barrier_eV": 3.75, "hole_barrier_eV": 3.79, "work_of_separation_J_per_m2": 0.74, "shortest_distance_across_A": 2.13, "interface_dipole_eV": 1.73}, "standard_errors": {}, "definitions": {"electron_barrier_eV": "The substrate's conduction edge less the Fermi level.", "hole_barrier_eV": "The Fermi level less the substrate's valence edge.", "work_of_separation_J_per_m2": "The energy to part the interface into two relaxed slabs, with the film still strained.", "shortest_distance_across_A": "The shortest distance between an atom of the substrate and one of the film.", "interface_dipole_eV": "How far joining raises the film's levels against the substrate's, from where a common vacuum level puts them."}, "search": ["the learned potential PET-MAD, with D3's dispersion, relaxed 32 placings, and has a work of separation of 0.81 J/m² for this one", "Ca₅P₃O₁₂F ends, before relaxing and in one cell of its face, in Ca, O₃ at 0.5 Å, Ca₃P₃O₆F at 1.7 Å, O₃ at 3.0 Å (the cut goes through a plane of Ca₂, and leaves it partly filled, with Ca)", "MnPt ends, before relaxing and in one cell of its face, in Mn₂Pt₂, Mn₂Pt₂ at 2.2 Å", "MnPt's (101) is (111) on the fcc-like axes that are often used for it", "the potential has no spin, and was given V in place of Mn", "in the search, magnetic MnPt kept its bulk's structure throughout"], "other_endings": [], "bonding": "shortest distance across 2.13 Å (Mn–O, the film's atom first); contacts within 1.17 times their covalent radii and 0.7 Å of both atoms' shortest: Mn–O 4.0 per nm² at 2.13–2.16 Å, Pt–Ca 2.7 per nm² at 2.86–2.87 Å, Mn–Ca 1.3 per nm² at 3.05 Å", "magnetism": ["bulk MnPt is antiferromagnetic, with 4.0 µB on Mn, which came lowest from 6 collinear starts in VASP's r²SCAN before it was relaxed, by 72 meV for each magnetic atom; longer and non-collinear orders weren't tried, and the real crystal's may differ", "in our DFT code's spheres, which differ from VASP's, its magnetic atoms nearest the interface have 3.8 to 4.1 µB on Mn, against 4.1 µB on Mn at the bare face; inside the slab they have 4.0 µB on Mn", "MnPt's cells are counted as magnetic ones, and its slab's moments needn't cancel", "with spins started as in the bulk, the joined cell has 0.8 µB, and its parts 0.0"], "moments_of_the_structures_atoms_bohr_magnetons": [0.0, 0.0, -0.0, 0.0, -0.0, -0.0, -0.0, -0.0, -0.0, -0.0, 0.0, 0.0, 0.0, -0.0, 0.0, 0.0, -0.0, -0.0, -0.0, -0.0, -0.0, 0.0, -0.0, -0.0, -0.0, 0.0, 0.0, 0.0, -0.0, -0.0, -0.0, 0.0, 0.0, 0.0, -0.0, -0.0, -0.0, -0.0, 0.0, 0.0, 0.0, -0.0, -0.0, -0.0, -0.0, -0.0, -0.0, -0.0, -0.0, -0.0, -0.0, -0.0, 0.0, 0.0, 0.0, -0.0, -0.0, -0.0, -0.0, 0.0, 0.0, 0.0, 0.0, -0.0, 0.0, -0.0, -0.0, 0.0, 0.0, 0.0, -0.0, -0.0, -0.0, 0.0, 0.0, 0.0, 0.0, 0.0, 0.0, 0.0, 0.0, 0.0, 0.0, 0.0, -0.0, 0.0, 0.0, 0.0, -0.0, -0.0, -0.0, 0.0, 0.0, 0.0, 0.0, 0.0, 0.0, 0.0, 0.0, 0.0, -0.0, 0.0, 0.0, 0.0, 0.0, 0.0, -0.0, -0.0, -0.0, 0.0, 0.0, 0.0, -0.0, -0.0, -0.0, 0.0, 0.0, -0.0, 0.0, 0.0, -0.0, -0.0, -0.01, -0.01, -0.01, -0.0, 4.12, 0.0, -4.11, 0.0, 4.0, 0.0, -3.99, 0.0, 3.95, 0.0, -3.95, 0.0, 3.95, 0.01, -3.91, 0.01, 3.92, 0.03, -3.9, 0.03, 3.99, 0.0, -3.79, -0.02, 4.12, 0.0, -4.11, 0.0, 4.0, 0.0, -3.99, 0.0, 3.96, 0.0, -3.95, 0.01, 3.95, -0.0, -3.95, -0.01, 3.96, 0.03, -3.89, 0.05, 4.12, -0.02, -3.8, 0.02, 4.12, 0.0, -4.11, 0.0, 4.0, 0.0, -3.99, 0.0, 3.95, 0.01, -3.95, 0.0, 3.95, -0.0, -3.93, 0.0, 3.94, 0.04, -3.89, 0.02, 4.07, 0.02, -3.77, 0.0], "structure": {"cell_A": [[9.32, 0.0, 0.0], [-4.66, 8.071, 0.0], [0.0, 0.0, 48.0]], "symbols": "Ca O O O Ca Ca Ca P P P O O O O O O F O O O Ca Ca O O O Ca Ca Ca P P P O O O O O O F O O O Ca Ca O O O Ca Ca Ca P P P O O O O O O F O O O Ca Ca O O O Ca Ca Ca P P P O O O O O O F O O O Ca Ca O O O Ca Ca Ca P P P O O O O O O F O O O Ca Ca O O O Ca Ca Ca P P P O O O O O O F O O O Ca Mn Pt Mn Pt Mn Pt Mn Pt Mn Pt Mn Pt Mn Pt Mn Pt Mn Pt Mn Pt Mn Pt Mn Pt Mn Pt Mn Pt Mn Pt Mn Pt Mn Pt Mn Pt Mn Pt Mn Pt Mn Pt Mn Pt Mn Pt Mn Pt Mn Pt Mn Pt Mn Pt Mn Pt Mn Pt Mn Pt Mn Pt Mn Pt Mn Pt Mn Pt Mn Pt Mn Pt", "substrate_atoms": 126, "positions_from_the_learned_potential_A": [[-0.0, 5.38, 7.31], [1.78, 7.11, 7.46], [0.6, 2.98, 7.45], [-2.39, 6.06, 7.45], [3.58, 6.06, 8.8], [2.27, 0.08, 8.8], [8.11, 1.94, 8.8], [-2.68, 5.19, 8.7], [1.51, 3.16, 8.69], [1.17, 7.8, 8.7], [2.84, 2.43, 8.6], [5.79, 1.25, 8.61], [5.34, 4.39, 8.6], [-0.25, 7.18, 8.86], [-1.43, 4.27, 8.87], [1.67, 4.7, 8.86], [9.32, 0.0, 8.57], [0.73, 2.65, 9.93], [-2.73, 6.12, 9.93], [1.99, 7.37, 9.94], [4.66, 2.69, 10.18], [0.0, 5.38, 10.52], [3.88, 5.35, 10.93], [7.36, 2.03, 10.93], [2.74, 0.69, 10.92], [1.09, 2.0, 12.15], [2.38, 8.01, 12.15], [-3.47, 6.12, 12.15], [7.32, 2.97, 12.14], [3.09, 4.85, 12.14], [3.57, 0.25, 12.14], [1.67, 5.43, 12.16], [-0.88, 6.8, 12.16], [-0.79, 3.91, 12.16], [4.92, 1.0, 12.1], [6.0, 3.76, 12.09], [3.06, 3.31, 12.1], [-4.66, 8.07, 12.17], [2.78, 0.69, 13.38], [3.87, 5.31, 13.38], [7.33, 2.06, 13.38], [0.0, 5.38, 13.86], [4.66, 2.69, 13.87], [1.88, 7.38, 14.34], [0.79, 2.76, 14.34], [-2.67, 6.01, 14.34], [3.57, 6.06, 15.58], [2.28, 0.06, 15.58], [8.13, 1.95, 15.58], [-2.66, 5.1, 15.58], [1.58, 3.22, 15.58], [1.09, 7.83, 15.58], [2.99, 2.63, 15.58], [5.54, 1.28, 15.58], [5.44, 4.16, 15.58], [-0.27, 7.09, 15.58], [-1.34, 4.3, 15.58], [1.61, 4.76, 15.58], [0.0, 0.0, 15.58], [0.79, 2.76, 16.81], [-2.67, 6.01, 16.81], [1.88, 7.38, 16.81], [4.66, 2.69, 17.29], [0.0, 5.38, 17.3], [3.87, 5.31, 17.77], [7.33, 2.06, 17.77], [2.78, 0.69, 17.77], [1.09, 2.01, 19.01], [2.38, 8.01, 19.01], [-3.47, 6.12, 19.01], [7.32, 2.97, 19.01], [3.08, 4.85, 19.01], [3.57, 0.24, 19.01], [1.67, 5.44, 19.01], [-0.88, 6.79, 19.01], [-0.78, 3.91, 19.01], [4.93, 0.98, 19.01], [6.0, 3.77, 19.01], [3.05, 3.31, 19.01], [0.0, 0.0, 19.01], [2.78, 0.69, 20.24], [3.87, 5.31, 20.24], [7.33, 2.06, 20.24], [0.0, 5.38, 20.72], [4.66, 2.69, 20.73], [1.88, 7.38, 21.2], [0.79, 2.76, 21.2], [-2.67, 6.01, 21.2], [3.59, 6.08, 22.45], [2.24, 0.06, 22.41], [8.12, 1.96, 22.43], [-2.68, 5.13, 22.46], [1.57, 3.19, 22.44], [1.11, 7.83, 22.45], [3.0, 2.6, 22.43], [5.59, 1.29, 22.44], [5.43, 4.16, 22.43], [-0.26, 7.12, 22.49], [-1.36, 4.33, 22.52], [1.63, 4.73, 22.51], [9.29, 0.02, 22.38], [0.78, 2.66, 23.64], [-2.8, 6.06, 23.67], [1.93, 7.39, 23.67], [4.69, 2.68, 24.0], [0.06, 5.43, 24.25], [3.93, 5.48, 24.79], [7.36, 1.97, 24.73], [2.61, 0.68, 24.66], [1.0, 2.03, 25.8], [2.4, 8.01, 25.91], [-3.44, 6.12, 25.98], [7.43, 3.02, 25.86], [3.02, 4.94, 25.9], [3.48, 0.12, 25.8], [1.71, 5.7, 25.97], [-1.11, 6.68, 25.81], [-0.65, 3.87, 25.74], [4.87, 0.79, 25.65], [6.08, 3.79, 25.81], [2.86, 3.41, 25.63], [0.0, 0.0, 25.97], [2.82, 0.63, 27.12], [3.8, 5.07, 27.26], [7.5, 2.23, 27.21], [4.48, 2.56, 26.98], [-1.91, 7.64, 40.69], [2.75, 2.26, 40.69], [5.08, 3.6, 40.69], [5.08, 0.91, 40.69], [4.21, 2.09, 38.41], [-0.45, 7.47, 38.41], [-2.78, 6.13, 38.41], [1.88, 0.75, 38.41], [5.66, 4.61, 36.13], [-3.66, 7.3, 36.13], [3.33, 0.58, 36.13], [-1.33, 5.96, 36.13], [-2.2, 7.14, 33.85], [2.46, 1.76, 33.85], [4.79, 3.1, 33.85], [4.79, 0.41, 33.85], [3.92, 1.59, 31.57], [-0.74, 6.97, 31.57], [-3.07, 5.62, 31.57], [1.59, 0.24, 31.57], [5.37, 4.11, 29.29], [5.37, 6.8, 29.29], [3.04, 0.08, 29.29], [3.04, 2.77, 29.29], [7.41, 2.26, 40.69], [-1.91, 4.95, 40.69], [0.42, 6.29, 40.69], [0.42, 3.6, 40.69], [-0.45, 4.78, 38.41], [-0.45, 2.09, 38.41], [6.54, 0.75, 38.41], [6.54, 3.44, 38.41], [1.0, 7.3, 36.13], [5.66, 1.92, 36.13], [-1.33, 3.27, 36.13], [7.99, 0.58, 36.13], [7.12, 1.76, 33.85], [-2.2, 4.45, 33.85], [0.13, 5.79, 33.85], [0.13, 3.1, 33.85], [-0.74, 4.28, 31.57], [-0.74, 1.59, 31.57], [6.25, 0.24, 31.57], [6.25, 2.93, 31.57], [0.71, 6.8, 29.29], [5.37, 1.42, 29.29], [7.7, 2.77, 29.29], [-1.62, 5.46, 29.29], [2.75, 4.95, 40.69], [2.75, 7.64, 40.69], [0.42, 0.91, 40.69], [5.08, 6.29, 40.69], [4.21, 7.47, 38.41], [4.21, 4.78, 38.41], [1.88, 3.44, 38.41], [1.88, 6.13, 38.41], [1.0, 1.92, 36.13], [1.0, 4.61, 36.13], [3.33, 5.96, 36.13], [3.33, 3.27, 36.13], [2.46, 4.45, 33.85], [2.46, 7.14, 33.85], [0.13, 0.41, 33.85], [4.79, 5.79, 33.85], [3.92, 6.97, 31.57], [3.92, 4.28, 31.57], [1.59, 2.93, 31.57], [1.59, 5.62, 31.57], [0.71, 1.42, 29.29], [0.71, 4.11, 29.29], [3.04, 5.46, 29.29], [7.7, 0.08, 29.29]], "relaxed_positions_A": [[-0.0, 5.38, 7.31], [1.78, 7.11, 7.46], [0.6, 2.98, 7.45], [-2.39, 6.06, 7.45], [3.58, 6.06, 8.8], [2.27, 0.08, 8.8], [8.11, 1.94, 8.8], [-2.68, 5.19, 8.7], [1.51, 3.16, 8.69], [1.17, 7.8, 8.7], [2.84, 2.43, 8.6], [5.79, 1.25, 8.61], [5.34, 4.39, 8.6], [-0.25, 7.18, 8.86], [-1.43, 4.27, 8.87], [1.67, 4.7, 8.86], [9.32, 0.0, 8.57], [0.73, 2.65, 9.93], [-2.73, 6.12, 9.93], [1.99, 7.37, 9.94], [4.66, 2.69, 10.18], [0.0, 5.38, 10.52], [3.88, 5.35, 10.93], [7.36, 2.03, 10.93], [2.74, 0.69, 10.92], [1.09, 2.0, 12.15], [2.38, 8.01, 12.15], [-3.47, 6.12, 12.15], [7.32, 2.97, 12.14], [3.09, 4.85, 12.14], [3.57, 0.25, 12.14], [1.67, 5.43, 12.16], [-0.88, 6.8, 12.16], [-0.79, 3.91, 12.16], [4.92, 1.0, 12.1], [6.0, 3.76, 12.09], [3.06, 3.31, 12.1], [-4.66, 8.07, 12.17], [2.78, 0.69, 13.38], [3.87, 5.31, 13.38], [7.33, 2.06, 13.38], [0.0, 5.38, 13.86], [4.66, 2.69, 13.87], [1.88, 7.38, 14.34], [0.79, 2.76, 14.34], [-2.67, 6.01, 14.34], [3.57, 6.06, 15.58], [2.28, 0.06, 15.58], [8.13, 1.95, 15.58], [-2.66, 5.1, 15.58], [1.58, 3.22, 15.58], [1.09, 7.83, 15.58], [2.99, 2.63, 15.58], [5.54, 1.28, 15.58], [5.44, 4.16, 15.58], [-0.27, 7.09, 15.58], [-1.34, 4.3, 15.58], [1.61, 4.76, 15.58], [0.0, 0.0, 15.58], [0.79, 2.76, 16.81], [-2.67, 6.01, 16.81], [1.88, 7.38, 16.81], [4.66, 2.69, 17.29], [0.0, 5.38, 17.3], [3.87, 5.31, 17.77], [7.33, 2.06, 17.77], [2.78, 0.69, 17.77], [1.09, 2.01, 19.01], [2.38, 8.01, 19.01], [-3.47, 6.12, 19.01], [7.32, 2.97, 19.01], [3.08, 4.85, 19.01], [3.57, 0.24, 19.01], [1.67, 5.44, 19.01], [-0.88, 6.79, 19.01], [-0.78, 3.91, 19.01], [4.93, 0.98, 19.01], [6.0, 3.77, 19.01], [3.05, 3.31, 19.01], [0.0, 0.0, 19.01], [2.78, 0.69, 20.24], [3.87, 5.31, 20.24], [7.33, 2.06, 20.24], [0.0, 5.38, 20.72], [4.66, 2.69, 20.73], [1.88, 7.38, 21.2], [0.79, 2.76, 21.2], [-2.67, 6.01, 21.2], [3.58, 6.07, 22.44], [2.26, 0.05, 22.43], [8.13, 1.95, 22.43], [-2.67, 5.11, 22.45], [1.57, 3.2, 22.45], [1.09, 7.83, 22.45], [3.0, 2.63, 22.42], [5.55, 1.28, 22.42], [5.44, 4.16, 22.43], [-0.26, 7.09, 22.48], [-1.35, 4.32, 22.49], [1.61, 4.75, 22.5], [9.31, 0.0, 22.38], [0.78, 2.68, 23.65], [-2.74, 6.05, 23.67], [1.92, 7.4, 23.67], [4.67, 2.68, 24.06], [0.02, 5.41, 24.29], [3.94, 5.42, 24.68], [7.31, 1.97, 24.64], [2.69, 0.73, 24.64], [1.05, 2.03, 25.82], [2.39, 8.0, 25.87], [-3.44, 6.12, 25.91], [7.37, 2.97, 25.81], [3.06, 4.91, 25.84], [3.51, 0.19, 25.82], [1.74, 5.64, 25.89], [-1.09, 6.75, 25.85], [-0.68, 3.79, 25.8], [4.91, 0.87, 25.74], [6.06, 3.8, 25.76], [2.95, 3.37, 25.69], [0.01, 0.01, 25.91], [2.83, 0.75, 27.11], [3.88, 5.15, 27.15], [7.3, 2.11, 27.11], [4.58, 2.63, 27.23], [-1.87, 7.57, 40.84], [2.79, 2.19, 40.84], [5.12, 3.54, 40.84], [5.12, 0.85, 40.84], [4.24, 2.02, 38.55], [-0.42, 7.4, 38.55], [-2.75, 6.06, 38.55], [1.91, 0.68, 38.55], [5.7, 4.55, 36.27], [-3.62, 7.24, 36.27], [3.37, 0.51, 36.27], [-1.29, 5.89, 36.27], [-2.12, 7.13, 34.01], [2.52, 1.75, 34.04], [4.86, 3.1, 34.03], [4.86, 0.39, 34.03], [4.02, 1.65, 31.81], [-0.62, 7.06, 31.7], [-2.94, 5.7, 31.77], [1.72, 0.33, 31.75], [5.53, 4.2, 29.67], [5.49, 6.85, 29.57], [3.11, 0.14, 29.16], [3.11, 2.82, 29.67], [7.45, 2.19, 40.84], [-1.87, 4.88, 40.84], [0.46, 6.23, 40.84], [0.46, 3.54, 40.84], [-0.42, 4.71, 38.55], [-0.42, 2.02, 38.55], [6.57, 0.68, 38.55], [6.57, 3.37, 38.55], [1.04, 7.24, 36.27], [5.7, 1.86, 36.27], [-1.29, 3.2, 36.27], [8.03, 0.51, 36.27], [7.19, 1.74, 34.04], [-2.12, 4.44, 34.03], [0.2, 5.78, 33.96], [0.19, 3.09, 34.03], [-0.65, 4.33, 31.7], [-0.65, 1.66, 31.76], [6.37, 0.27, 31.81], [6.37, 2.99, 31.82], [0.81, 6.82, 29.42], [5.45, 1.41, 29.67], [7.75, 2.74, 29.11], [-1.53, 5.47, 29.5], [2.79, 4.88, 40.84], [2.79, 7.57, 40.84], [0.46, 0.85, 40.84], [5.12, 6.23, 40.84], [4.24, 7.4, 38.55], [4.24, 4.71, 38.55], [1.91, 3.37, 38.55], [1.91, 6.06, 38.55], [1.04, 1.86, 36.27], [1.04, 4.55, 36.27], [3.37, 5.89, 36.27], [3.37, 3.2, 36.27], [2.52, 4.44, 34.03], [2.53, 7.11, 34.03], [0.2, 0.4, 33.99], [4.87, 5.79, 34.04], [4.04, 7.02, 31.75], [4.03, 4.36, 31.81], [1.65, 3.01, 31.8], [1.72, 5.69, 31.71], [0.78, 1.48, 29.53], [0.79, 4.1, 29.52], [3.19, 5.46, 29.14], [7.77, 0.04, 29.58]], "largest_force_eV_per_A": 0.094}, "notes_on_the_results": {"warnings": ["Ca₅P₃O₁₂F's bare levels, and so the dipole, are those of its partly filled plane, and may be far from a real surface's. So may the line-up, where the crystals hardly bond."]}, "run_times": ["structure search with the learned potential PET-MAD and D3 (198 atoms): 545 s on 16 vCPUs (AMD EPYC).", "r²SCAN+rVV10 potentials and edges of a bulk crystal in our DFT code (42 atoms): 20 s on 16 vCPUs (AMD EPYC).", "HSE06 band edges of a bulk crystal in our DFT code (42 atoms): 17 s on 60 vCPUs (AMD EPYC).", "r²SCAN+rVV10 relaxation of a slab in our DFT code, 4 runs (72 to 198 atoms): 108 to 4,054 s each on 16 vCPUs (AMD EPYC, Intel Xeon).", "r²SCAN+rVV10 single point of a slab in our DFT code (198 atoms): 880 s on 60 vCPUs (Intel Xeon).", "r²SCAN+rVV10 single point of a slab in our DFT code, 2 runs (72 to 126 atoms): 147 to 274 s each on 16 vCPUs (AMD EPYC, Intel Xeon)."]}